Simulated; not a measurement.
{"material": "Pm-3m YZn(111) on R-3 ZnTiO₃(0001)", "family": "metals on semiconductors and insulators", "design": {"substrate": "ZnTiO3", "film": "YZn", "fit": 1}, "method": "One abrupt interface between two stoichiometric slabs in vacuum, at 0 K, with the film strained to the substrate. Indices are on the axes of each space group's standard setting. Each crystal was relaxed beforehand in r²SCAN+rVV10 in VASP. The learned potential PET-MAD ranked its faces and endings, and with D3 chose the arrangement, and but for magnetic metals and some other magnets set the film's thinning and inner displacements and each slab's far face, which DFT holds as they are. r²SCAN+rVV10 in our DFT code (PAW, 480 eV, dipole correction) relaxed up to 6 Å on each side of the interface, and the same atoms of each slab alone, for up to three pairs of endings. The values are those of the pair with the highest work of separation less the cost of its two cuts, which is the potential's less what the bare slabs gain in DFT. Band edges are those of the unstrained bulk crystals in HSE06, plus any spin–orbit shift from r²SCAN in VASP, lined up by the atoms' potentials in each slab's middle, and followed to the interface along any field there.", "check_against_measurements": {"summary": "The barriers were compared with published measurements on 249 pairs, whatever face was measured and with a pair's two barriers related by its measured gap, and were 0.45 eV off for electrons and 0.53 for holes (root mean square), with the largest misses on wide gaps. Their differences between two substrates under one metal beat predicting none, though for electrons only narrowly without the gaps of over 5 eV, but those between two metals on one substrate didn't: they were 0.44 eV off against 0.38, though 70% of those measured at 0.2 eV or more had the right sign. The works were compared with those of 62 pairs, mostly from liquid drops on ceramics or glass and then raised by 28% (the median by which the solid metals' calculated surface energies exceed their liquids' measured surface tensions), and were 0.76 J/m² too high on average, most of all on nitrides, SiC and diamond, and their differences were worse than predicting none (1.04 against 0.54 J/m²). The dipole is unchecked. Where two metals' barriers were calculated to differ by 0.65 eV or more, the measured difference was typically a third of that, so a ranking of metals is the calculation's, and may not hold in real contacts. The 25 electron barriers that were calculated at 0.6 eV or less, with 1.5 eV or more for holes, were 0.5 eV too low on average. About a fifth of the library was added after this comparison: most of its magnets, ordered alloys and semimetals, every crystal of over 24 atoms, and those with Pr, Nd or a noble gas. Eleven electron barriers with those metals, seven of them Cr's, were then 0.77 eV off, or 0.43 without Cr on BN, which was 2.2 eV too low. Three more were stopped unfinished.", "properties": {"electron barrier": {"bar": "missed, with an error in a change of substrate of 0.63 eV, against a bar of 0.40 and 1.31 for predicting no change", "least_change_taken_as_resolved": "0.65 eV"}, "hole barrier": {"bar": "missed, with an error in a change of substrate of 0.80 eV, against a bar of 0.40 and 1.71 for predicting no change", "least_change_taken_as_resolved": "0.8 eV"}}, "failed": {"a barrier's change between two metals on one substrate": "an error of 0.44 eV, against a bar of 0.40 and 0.38 for predicting no change", "work of separation": "an error in a change of 1.04 J/m², against a bar of 0.45 and 0.54 for predicting no change"}}, "known_limit": "Against measurements of liquid metals on crystals with a gap, this method's works of separation did worse than predicting no change. They are those of ideal, clean faces, and can be many times the measured ones, above all on diamond, SiC and nitrides. Our DFT code often warns that a k-mesh, which is shifted off Γ, lacks the crystal's symmetry. For 107 bulk crystals with that warning, the HSE06 gaps were within 0.1 eV of VASP's. Its effect on the slabs is untested.", "warnings": ["Nothing tests how far the two crystals would react in time, or whether this interface could be grown. Other faces, endings or oxygen contents can give very different values."], "substrate": {"formula": "ZnTiO3", "space_group": "R-3", "lattice_lengths_A": [5.069, 5.069, 13.822], "face": "(0001)", "cells_in_the_ending": 1, "outer_planes_before_relaxing": "Zn, O₃ at 0.8 Å, Ti at 1.6 Å, Ti at 2.2 Å", "on_the_relaxed_bare_face": "each element's outermost atom lies at a depth of 0.0 Å for Zn, 0.2 Å for O and 1.1 Å for Ti", "hse06_gap_eV": 4.76, "r2scan_rvv10_gap_without_spin_orbit_coupling_eV": 3.45, "spin_orbit_coupling_included": true, "bare_ionisation_energy_eV": 7.42, "bare_electron_affinity_eV": 2.66}, "film": {"formula": "YZn", "space_group": "Pm-3m", "lattice_lengths_A": [3.553, 3.553, 3.553], "face": "(111)", "cells_in_the_ending": 1, "outer_planes_before_relaxing": "Y, Zn at 1.0 Å, Y at 2.1 Å", "on_the_relaxed_bare_face": "each element's outermost atom lies at a depth of 0.0 Å for Y and 0.9 Å for Zn", "note": "The lattice lengths are the unstrained crystal's, and the bare levels the strained film's.", "bare_work_function_eV": 2.61}, "fit": "1 cell of YZn(111) on 1 of ZnTiO₃(0001), with [01-1] along [1-210], in 22.3 Å² and 52 atoms; the film is strained by +0.9% and +0.9% in the plane and −0.4% along its normal", "values": {"electron_barrier_eV": 0.58, "hole_barrier_eV": 4.18, "work_of_separation_J_per_m2": 3.14, "shortest_distance_across_A": 2.32, "interface_dipole_eV": -0.63}, "standard_errors": {}, "definitions": {"electron_barrier_eV": "The substrate's conduction edge less the Fermi level.", "hole_barrier_eV": "The Fermi level less the substrate's valence edge.", "work_of_separation_J_per_m2": "The energy to part the interface into two relaxed slabs, with the film still strained.", "shortest_distance_across_A": "The shortest distance between an atom of the substrate and one of the film.", "interface_dipole_eV": "How far joining raises the film's levels against the substrate's, from where a common vacuum level puts them."}, "search": ["the learned potential PET-MAD, with D3's dispersion, relaxed 32 placings of 2 pairs of endings, and has a work of separation of 3.22 J/m² for this one", "ZnTiO₃ ends, before relaxing and in one cell of its face, in Zn, O₃ at 0.8 Å, Ti at 1.6 Å, Ti at 2.2 Å", "YZn ends, before relaxing and in one cell of its face, in Y, Zn at 1.0 Å, Y at 2.1 Å"], "other_endings": ["in the same DFT with YZn ending in Zn, Y at 1.0 Å, Zn at 2.1 Å, which ranks 0.73 J/m² behind: electron barrier 0.54 eV, hole barrier 4.22 eV, dipole +0.54 eV and work of separation 2.41 J/m², with a bare work function of 3.74 eV for YZn and Y–O nearest across (its joined cell's furthest atom, of Zn, moved 0.51 Å; less sure, for charge in r²SCAN's own bands)"], "bonding": "shortest distance across 2.32 Å (Y–O, the film's atom first); contacts within 1.17 times their covalent radii and 0.7 Å of both atoms' shortest: Y–O 13.5 per nm² at 2.32 Å, Y–Zn 18.0 per nm² at 3.02–3.04 Å", "structure": {"cell_A": [[5.069, 0.0, 0.0], [-2.535, 4.39, 0.0], [0.0, 0.0, 43.2]], "symbols": "Zn O O O Ti Ti O O O Zn Zn O O O Ti Ti O O O Zn Zn O O O Ti Ti O O O Zn Zn O O O Ti Ti O O O Zn Zn Y Zn Y Zn Y Zn Y Zn Y Zn Y", "substrate_atoms": 40, "positions_from_the_learned_potential_A": [[2.53, 4.39, 7.04], [3.21, 0.05, 7.28], [3.42, 2.76, 7.28], [0.97, 1.58, 7.28], [-0.0, 2.92, 8.1], [2.53, 1.46, 8.59], [-0.72, 4.33, 9.46], [-0.86, 1.6, 9.45], [1.57, 2.84, 9.46], [2.53, 4.39, 10.32], [-0.0, 2.93, 11.04], [3.23, 3.0, 11.88], [0.85, 1.3, 11.88], [3.52, 0.09, 11.88], [2.53, 1.46, 12.69], [-0.0, 0.0, 13.25], [1.83, 2.85, 14.07], [1.68, 0.16, 14.07], [4.09, 1.38, 14.07], [-0.0, 2.93, 14.9], [2.53, 1.46, 15.65], [0.7, 1.54, 16.49], [0.85, 4.23, 16.49], [-1.55, 3.01, 16.49], [-0.0, 0.0, 17.3], [-0.0, 2.93, 17.86], [-0.7, 1.39, 18.68], [1.68, 3.09, 18.68], [-0.98, 4.3, 18.68], [2.54, 1.46, 19.42], [0.0, 0.0, 20.21], [3.25, 0.07, 21.1], [3.39, 2.78, 21.1], [0.98, 1.54, 21.1], [0.0, 2.93, 21.88], [2.54, 1.46, 22.41], [-0.67, 4.32, 23.31], [-0.87, 1.65, 23.31], [1.54, 2.81, 23.31], [-2.53, 4.39, 24.27], [-2.53, 4.39, 36.16], [2.54, 1.46, 35.49], [0.0, 2.92, 34.59], [-2.53, 4.39, 33.41], [2.54, 1.46, 32.43], [0.0, 2.92, 31.41], [-2.53, 4.39, 30.38], [2.54, 1.46, 29.43], [0.0, 2.93, 28.24], [2.54, 4.39, 27.33], [2.54, 1.46, 26.54], [0.0, 2.92, 25.0]], "relaxed_positions_A": [[2.53, 4.39, 7.04], [3.21, 0.05, 7.28], [3.42, 2.76, 7.28], [0.97, 1.58, 7.28], [-0.0, 2.92, 8.1], [2.53, 1.46, 8.59], [-0.72, 4.33, 9.46], [-0.86, 1.6, 9.45], [1.57, 2.84, 9.46], [2.53, 4.39, 10.32], [-0.0, 2.93, 11.04], [3.23, 3.0, 11.88], [0.85, 1.3, 11.88], [3.52, 0.09, 11.88], [2.53, 1.46, 12.69], [0.0, 0.0, 13.25], [1.83, 2.85, 14.07], [1.68, 0.16, 14.07], [4.09, 1.38, 14.07], [0.0, 2.93, 14.9], [2.53, 1.46, 15.65], [0.7, 1.54, 16.49], [0.85, 4.23, 16.49], [-1.55, 3.01, 16.49], [0.0, 0.0, 17.3], [0.0, 2.93, 17.86], [-0.7, 1.39, 18.68], [1.68, 3.09, 18.68], [-0.98, 4.3, 18.68], [2.53, 1.46, 19.48], [0.0, 0.0, 20.26], [3.24, 0.08, 21.09], [3.39, 2.77, 21.09], [0.98, 1.55, 21.09], [0.0, 2.93, 21.89], [2.53, 1.47, 22.45], [-0.67, 4.31, 23.3], [-0.87, 1.65, 23.31], [1.54, 2.81, 23.31], [-2.53, 4.39, 24.31], [-2.52, 4.38, 36.16], [2.56, 1.45, 35.49], [0.02, 2.92, 34.59], [-2.51, 4.38, 33.41], [2.55, 1.46, 32.43], [0.02, 2.92, 31.41], [-2.52, 4.38, 30.4], [2.54, 1.46, 29.43], [-0.01, 2.93, 28.3], [2.54, 4.39, 27.34], [2.54, 1.46, 26.45], [-0.0, 2.93, 25.05]], "largest_force_eV_per_A": 0.04}, "run_times": ["structure search with the learned potential PET-MAD and D3 (52 atoms): 91 s on 16 vCPUs (AMD EPYC).", "r²SCAN+rVV10 potentials and edges of a bulk crystal in our DFT code (10 atoms): 10 s on 16 vCPUs (AMD EPYC).", "HSE06 band edges of a bulk crystal in our DFT code (10 atoms): 10 s on 16 vCPUs (AMD EPYC).", "r²SCAN+rVV10 relaxation of a slab in our DFT code, 5 runs (12 to 52 atoms): 25 to 124 s each on 16 vCPUs (Intel Xeon).", "r²SCAN+rVV10 single point of a slab in our DFT code, 5 runs (12 to 52 atoms): 34 to 131 s each on 16 vCPUs (Intel Xeon)."]}